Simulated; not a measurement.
{"series": "Wet etching of Sn(OH)₃–OSn(OH)₃ by HF₂⁻", "what_changes": "the number of explicit waters", "about": "These values are gathered from the members' own records, and the series may have further members that aren't given here. A pair of members is compared in the methods that have both. The methods disagree on it if two put it in opposite orders, each by more than any stated margin, and it's otherwise too close to tell if one is within that margin. Signs are counted likewise. A percentage is null where the mean size is within the margin. Agreement between methods doesn't show that they're right.", "quantities": [{"quantity": "the free-energy barrier at 25 °C, in kJ/mol, as the largest rise from the separate reactants, their complex or an intermediate", "methods_and_checks": ["Each cluster is a free molecule, whose name gives the bond that breaks after a dash, or as atoms 1 and 2 of its SMILES, and one step's rate isn't a film's etch rate. The functionals' values are def2-TZVPD single points by PySCF 2.15.1, in SMD water unless another continuum is named, on B3LYP-D4's structures, which a learned potential proposed, and with B3LYP-D4's vibrations. Any CCSD(T) is Psi4 1.11's DLPNO, with MP2's correction to the basis limit and ωB97M-V's solvation. The separate reactants are the cluster alone, and the etchant with its waters, each at 1 mol/L but for water, which is pure. Every method's barrier is along the path whose top is the lowest found by ωB97M-V, though it may start from a minimum beside that path, and every method's highest free energy is on that same path, which needn't be the lowest by the other methods. These calculations missed their check against measurements. ωB97M-V's barriers are 13 kJ/mol (17%) off on average for molecules in water, and order 49 of 53 clearly different pairs rightly, but its differences are about as far off as the measured ones are large. Against films' etch rates it's 27 kJ/mol (30%) off for Si, Ge and their compounds, and 44 (54%) too low for metals' oxides. It orders only 24 of 35 clear pairs of films rightly, and wrongly makes nitride faster than silica in dilute HF, and Ge slower than Si in H₂O₂.", "A metal starts with at most four neighbours here, fewer than it has in many solids, and so may react far more easily than its film. Its levels include its uptake of water, which is taken to be fast, so they aren't like for like with a nonmetal's. It can take up only the case's own few waters, which it shares with any second metal, so it may still have too few.", {"for": ["no further water molecules", "1 further water molecule"], "about": "The continuum alone hydrates a small ion too weakly, so with few waters the separate reactants lie too high, by tens of kJ/mol where there are none, and the levels above them are too low. The barrier can still be much higher, with so little water to carry a proton or hydrate the group that leaves."}], "members": [{"member": "no further water molecules", "note": "Binding first.", "ωB97M-V": 52.7, "PBE0-D3(BJ)": 44.6, "r²SCAN-D4": 42.1, "LC-ωPBE-D3(BJ)": 49.2, "ωB97M-V in C-PCM": 49.9}, {"member": "1 further water molecule", "note": "Binding first.", "ωB97M-V": 45.1, "PBE0-D3(BJ)": 43.1, "r²SCAN-D4": 46.1, "LC-ωPBE-D3(BJ)": 45.3, "ωB97M-V in C-PCM": 53.1}, {"member": "2 further water molecules", "note": "Binding first.", "ωB97M-V": 53.0, "PBE0-D3(BJ)": 51.6, "r²SCAN-D4": 56.9, "LC-ωPBE-D3(BJ)": 56.0, "ωB97M-V in C-PCM": 53.0}, {"member": "3 further water molecules", "note": "Binding first.", "ωB97M-V": 53.7, "PBE0-D3(BJ)": 50.9, "r²SCAN-D4": 56.5, "LC-ωPBE-D3(BJ)": 56.4, "ωB97M-V in C-PCM": 51.0}, {"member": "4 further water molecules", "note": "Binding first.", "ωB97M-V": 52.1, "PBE0-D3(BJ)": 49.5, "r²SCAN-D4": 55.1, "LC-ωPBE-D3(BJ)": 54.2, "ωB97M-V in C-PCM": 49.7}, {"member": "6 further water molecules", "note": "Binding first.", "ωB97M-V": 60.1, "PBE0-D3(BJ)": 55.9, "r²SCAN-D4": 53.6, "LC-ωPBE-D3(BJ)": 58.9, "ωB97M-V in C-PCM": 68.5}], "agreement": {"margin": 4.0, "all methods": {"on_each_member's_sign": {"agree": 6, "disagree": 0}, "on_each_pair's_order": {"agree": 2, "disagree": 0, "too_close_to_tell": 13}}, "PBE0-D3(BJ) against ωB97M-V": {"on_each_member's_sign": {"agree": 6, "disagree": 0}, "on_each_pair's_order": {"agree": 8, "disagree": 0, "too_close_to_tell": 7}, "mean_difference": -3.52, "mean_absolute_difference_as_percent_of_the_mean_size": 6.7, "mean_absolute_difference_in_changes_between_members_as_percent_of_their_mean_size": 50.3}, "r²SCAN-D4 against ωB97M-V": {"on_each_member's_sign": {"agree": 6, "disagree": 0}, "on_each_pair's_order": {"agree": 5, "disagree": 0, "too_close_to_tell": 10}, "mean_difference": -1.07, "mean_absolute_difference_as_percent_of_the_mean_size": 8.8, "mean_absolute_difference_in_changes_between_members_as_percent_of_their_mean_size": 128.3}, "LC-ωPBE-D3(BJ) against ωB97M-V": {"on_each_member's_sign": {"agree": 6, "disagree": 0}, "on_each_pair's_order": {"agree": 6, "disagree": 0, "too_close_to_tell": 9}, "mean_difference": 0.55, "mean_absolute_difference_as_percent_of_the_mean_size": 4.0, "mean_absolute_difference_in_changes_between_members_as_percent_of_their_mean_size": 57.6}, "ωB97M-V in C-PCM against ωB97M-V": {"on_each_member's_sign": {"agree": 6, "disagree": 0}, "on_each_pair's_order": {"agree": 5, "disagree": 0, "too_close_to_tell": 10}, "mean_difference": 1.42, "mean_absolute_difference_as_percent_of_the_mean_size": 7.7, "mean_absolute_difference_in_changes_between_members_as_percent_of_their_mean_size": 113.0}}}, {"quantity": "the path's highest free energy above the separate reactants at 25 °C, in kJ/mol", "methods_and_checks": ["Each cluster is a free molecule, whose name gives the bond that breaks after a dash, or as atoms 1 and 2 of its SMILES, and one step's rate isn't a film's etch rate. The functionals' values are def2-TZVPD single points by PySCF 2.15.1, in SMD water unless another continuum is named, on B3LYP-D4's structures, which a learned potential proposed, and with B3LYP-D4's vibrations. Any CCSD(T) is Psi4 1.11's DLPNO, with MP2's correction to the basis limit and ωB97M-V's solvation. The separate reactants are the cluster alone, and the etchant with its waters, each at 1 mol/L but for water, which is pure. Every method's barrier is along the path whose top is the lowest found by ωB97M-V, though it may start from a minimum beside that path, and every method's highest free energy is on that same path, which needn't be the lowest by the other methods. These calculations missed their check against measurements. ωB97M-V's barriers are 13 kJ/mol (17%) off on average for molecules in water, and order 49 of 53 clearly different pairs rightly, but its differences are about as far off as the measured ones are large. Against films' etch rates it's 27 kJ/mol (30%) off for Si, Ge and their compounds, and 44 (54%) too low for metals' oxides. It orders only 24 of 35 clear pairs of films rightly, and wrongly makes nitride faster than silica in dilute HF, and Ge slower than Si in H₂O₂.", "A metal starts with at most four neighbours here, fewer than it has in many solids, and so may react far more easily than its film. Its levels include its uptake of water, which is taken to be fast, so they aren't like for like with a nonmetal's. It can take up only the case's own few waters, which it shares with any second metal, so it may still have too few.", {"for": ["no further water molecules", "1 further water molecule"], "about": "The continuum alone hydrates a small ion too weakly, so with few waters the separate reactants lie too high, by tens of kJ/mol where there are none, and the levels above them are too low. The barrier can still be much higher, with so little water to carry a proton or hydrate the group that leaves."}], "members": [{"member": "no further water molecules", "ωB97M-V": -9.4, "PBE0-D3(BJ)": -6.2, "r²SCAN-D4": -17.5, "LC-ωPBE-D3(BJ)": -1.7, "ωB97M-V in C-PCM": -14.6}, {"member": "1 further water molecule", "ωB97M-V": -16.8, "PBE0-D3(BJ)": -12.8, "r²SCAN-D4": -30.5, "LC-ωPBE-D3(BJ)": -12.6, "ωB97M-V in C-PCM": -30.9}, {"member": "2 further water molecules", "ωB97M-V": -25.3, "PBE0-D3(BJ)": -13.5, "LC-ωPBE-D3(BJ)": -18.7, "ωB97M-V in C-PCM": -43.8}, {"member": "3 further water molecules", "ωB97M-V": -69.1, "PBE0-D3(BJ)": -47.6, "r²SCAN-D4": -85.9, "LC-ωPBE-D3(BJ)": -54.9, "ωB97M-V in C-PCM": -86.0}, {"member": "4 further water molecules", "ωB97M-V": -67.0, "PBE0-D3(BJ)": -53.0, "r²SCAN-D4": -84.2, "LC-ωPBE-D3(BJ)": -61.8, "ωB97M-V in C-PCM": -89.0}, {"member": "6 further water molecules", "ωB97M-V": -72.1, "PBE0-D3(BJ)": -60.6, "r²SCAN-D4": -84.8, "LC-ωPBE-D3(BJ)": -73.4, "ωB97M-V in C-PCM": -90.9}]}]}